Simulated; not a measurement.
{"formula": "ScNi6Si6", "space_group": "P6/mmm", "property": "plasma frequency and Fermi velocity", "method": {"name": "r²SCAN", "program": "The DFT code and BoltzTraP2 26.3.1", "known_error": "In our tests on 28 metals, its plasma frequencies missed the measured ones by 13% in the median and were mostly too high, most of all in the magnets Fe and FeSn, at 1.7 and 2.6 times the measured."}, "notes": ["BoltzTraP2 interpolated the bands from 280 irreducible k-points. The sums over the Fermi surface are at 300 K, without spin–orbit coupling. The plasma frequency is Drude's, unscreened. All electrons are taken to have one mean free path λ, which isn't calculated. Correlations that make electrons heavier are left out."], "values": {"plasma_frequency_eV": 3.23, "rms_fermi_velocity_1e5_m_per_s": 4.01, "resistivity_times_mean_free_path_1e-16_ohm_m2": 20.7, "lowest_plasma_frequency_eV": 2.79, "highest_plasma_frequency_eV": 3.95, "resistivity_times_mean_free_path_along_best_axis_1e-16_ohm_m2": 16.2, "resistivity_times_mean_free_path_along_worst_axis_1e-16_ohm_m2": 24.0}, "structure": {"cell": {"a": 4.896, "c": 7.539}, "sites": [["Sc", "1a", 0, 0, 0], ["Ni", "6i", 0.5, 0, 0.2501], ["Si", "2c", "1/3", "2/3", 0], ["Si", "2d", "1/3", "2/3", 0.5], ["Si", "2e", 0, 0, 0.3453]], "relaxed_in": "r²SCAN", "starting_structure": "a guess, made by putting other elements into a structure that a learned potential had relaxed, and scaling its cell"}, "ground_state": {"method": "r²SCAN", "program": "dft", "energy_above_hull_meV_per_atom": 56, "magnetic_order": "none"}, "notes_on_the_results": {"notes": ["The plasma frequency is 2.79 eV in the ab plane and 3.95 along c, with a root mean square of 3.23. On their own k-mesh, these sums have 0.30 states per eV and atom at the Fermi level.", "The resistivity times λ is 24.0 × 10⁻¹⁶ Ω m² in the ab plane and 16.2 along c, with a harmonic mean of 20.7."]}, "run_times": {"this_property": ["r²SCAN single point with band energies (13 atoms, 384 k-points, bands at 56 k-points): 18 s on 4 vCPUs (AMD EPYC).", "r²SCAN single point with band energies, 4 runs (13 atoms, 384 k-points): from 9 s (bands at 120 k-points) to 26 s (bands at 320 k-points) on 16 vCPUs (AMD EPYC), summing to 62 s.", "BoltzTraP2, band interpolation and Boltzmann transport, 3 runs (13 atoms, 6 bands): from 3 s (56 irreducible k-points) to 4 s (280 irreducible k-points) on 4 vCPUs (AMD EPYC), summing to 11 s.", "Together these used 18 vCPU-minutes."]}}